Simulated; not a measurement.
{"formula": "FrClF3", "space_group": "I4/mmm", "property": "Bader charges", "method": {"name": "r²SCAN, with Bader's analysis of the density", "program": "our DFT code", "known_error": "In our tests on over 100 crystals, our DFT code's and VASP's mean charges of an element differed by 0.01 e in the median, and by about 0.3 e at most, in perchlorates, where our DFT code's match a calculation with all the electrons."}, "notes": ["Sites are numbered by element in the order of the structure's list, and are given only where an element's atoms differ by 0.05 e or more.", "A Bader charge is not an oxidation state: in a salt it's usually smaller, and in an alloy it also counts how the atoms share the space.", "Our own script averages the atoms' charges, and gives any maximum of the density on a bond between two like atoms of a non-metal or metalloid to those atoms.", "The values leave out spin–orbit coupling.", "The remaining notes are on the crystal's structure and ground state.", "Nearly all the compounds of Fr from which the hull is built are copies of like elements' compounds, so a missing competing phase is likelier than usual.", "The gap of a halide in r²SCAN is typically 25 to 35% too narrow, by our tests."], "values": {"mean_charges_e": {"Fr": 0.96, "Cl": 0.75, "F": -0.57}, "charges_of_unlike_sites_e": {"Cl1": 0.32, "Cl2": 1.19, "F1": -0.61, "F2": -0.55}, "mean_basin_volumes_Å3": {"Fr": 41.9, "Cl": 18.2, "F": 15.7}}, "structure": {"cell": {"a": 6.724, "c": 9.473}, "sites": [["Fr", "4d", 0, 0.5, 0.25], ["Cl", "2a", 0, 0, 0], ["Cl", "2b", 0, 0, 0.5], ["F", "4e", 0, 0, 0.1978], ["F", "8h", 0.3086, 0.3086, 0]], "relaxed_in": "r²SCAN", "starting_structure": "a guess, made by putting other elements into another crystal's structure, with its cell estimated from like compounds, by learned potentials and a fit to DFT's volumes"}, "ground_state": {"method": "r²SCAN", "program": "our DFT code", "energy_above_hull_meV_per_atom": 4, "magnetic_order": "none"}, "run_times": {"this_property": ["Our DFT code, r²SCAN single point with Bader charges (10 atoms, 192 k-points): 22 s on 4 vCPUs (Intel Xeon)."]}}